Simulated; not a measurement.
{"material": "C2/m Zn₂V₂O₇(021) on P-4m2 Si₃Ge(112) [diamond structure (110)]", "family": "junctions of semiconductors and insulators", "design": {"substrate": "Si3Ge", "film": "Zn2V2O7", "fit": 1}, "method": "One abrupt interface between two stoichiometric slabs in vacuum, at 0 K, with the film strained to the substrate. Indices are on the axes of each space group's standard setting. Each crystal was relaxed beforehand in r²SCAN+rVV10 in VASP. The learned potential PET-MAD ranked its faces and endings, and with D3 chose the arrangement, and but for magnetic metals and some other magnets set the film's thinning and inner displacements and each slab's far face, which DFT holds as they are. r²SCAN+rVV10 in our DFT code (PAW, 480 eV, dipole correction) relaxed up to 6 Å on each side of the interface, and the same atoms of each slab alone, for up to three pairs of endings. The values are those of the pair with the highest work of separation less the cost of its two cuts, which is the potential's less what the bare slabs gain in DFT. Band edges are those of the unstrained bulk crystals in HSE06, plus any spin–orbit shift from r²SCAN in VASP, lined up by the atoms' potentials in each slab's middle, and followed to the interface along any field there.", "check_against_measurements": {"summary": "The valence offsets were compared with published measurements on 103 pairs, whatever face was measured, and the conduction offsets on 40, many of them derived from measured gaps. They were 0.91 and 0.93 eV off (root mean square). Half of the valence offsets were within 0.38 eV, but 19 missed by over 1 eV, and the worst by 3.9 eV. Sorted afterwards, those with a face that is said to be made neutral by a partly filled plane, or with a warning of a field, did no better than predicting no change, and those with a gap of over 6 eV were about 1.2 eV off. The work and the dipole are unchecked. About a fifth of the library was added after this comparison: most of its magnets, ordered alloys and semimetals, every crystal of over 24 atoms, and those with Pr, Nd or a noble gas.", "properties": {"valence offset": {"bar": "missed, with a mean error in a change of 0.92 eV, against a bar of 0.35 and 1.76 for predicting no change", "least_change_taken_as_resolved": "0.95 eV"}, "conduction offset": {"bar": "missed, with a mean error in a change of 0.70 eV, against a bar of 0.35 and 1.42 for predicting no change", "least_change_taken_as_resolved": "0.95 eV"}}}, "warnings": ["Si₃Ge is a small ordered cell, which stands for a crystal whose mixed atoms are usually disordered. Its gap and band edges may differ from a random one's by a few tenths of an eV.", "Nothing tests how far the two crystals would react in time, or whether this interface could be grown. Other faces, endings or oxygen contents can give very different values."], "caution": "Some of these results are doubtful; see the notes after them.", "substrate": {"formula": "Si3Ge", "space_group": "P-4m2", "lattice_lengths_A": [3.868, 3.868, 5.496], "face": "(112)", "cells_in_the_ending": 1, "outer_planes_before_relaxing": "Si₃Ge, Si₃Ge at 2.0 Å", "on_the_relaxed_bare_face": "each element's outermost atom lies at a depth of 0.0 Å for Ge and 0.3 Å for Si", "hse06_gap_eV": 0.82, "r2scan_rvv10_gap_without_spin_orbit_coupling_eV": 0.47, "spin_orbit_coupling_included": true, "bare_ionisation_energy_eV": 5.23, "bare_electron_affinity_eV": 4.41}, "film": {"formula": "Zn2V2O7", "space_group": "C2/m", "lattice_lengths_A": [6.448, 8.465, 4.968], "face": "(021)", "cells_in_the_ending": 1, "outer_planes_before_relaxing": "O, O at 1.3 Å, ZnVO at 1.7 Å, O₂ at 2.1 Å", "on_the_relaxed_bare_face": "each element's outermost atom lies at a depth of 0.0 Å for O, 1.5 Å for V and 1.8 Å for Zn", "note": "The lattice lengths are the unstrained crystal's, and the bare levels the strained film's.", "hse06_gap_eV": 3.45, "r2scan_rvv10_gap_without_spin_orbit_coupling_eV": 2.27, "spin_orbit_coupling_included": true, "bare_ionisation_energy_eV": 8.76, "bare_electron_affinity_eV": 5.31}, "fit": "2 cells of Zn₂V₂O₇(021) on 2 of Si₃Ge(112), with [11-2] along [11-1], in 84.8 Å² and 236 atoms; the film is strained by +4.1% and −1.5% in the plane and −1.6% along its normal", "values": {"valence_offset_eV": -3.15, "conduction_offset_eV": -0.53, "work_of_separation_J_per_m2": 1.74, "shortest_distance_across_A": 1.69, "interface_dipole_eV": 0.38, "alignment": "staggered (type II), with the lower conduction edge in Zn₂V₂O₇ and the higher valence edge in Si₃Ge"}, "standard_errors": {"valence_offset_eV": 0.2, "conduction_offset_eV": 0.2, "interface_dipole_eV": 0.2}, "definitions": {"valence_offset_eV": "The film's valence edge less the substrate's.", "conduction_offset_eV": "The film's conduction edge less the substrate's.", "work_of_separation_J_per_m2": "The energy to part the interface into two relaxed slabs, with the film still strained.", "shortest_distance_across_A": "The shortest distance between an atom of the substrate and one of the film.", "interface_dipole_eV": "How far joining raises the film's levels against the substrate's, from where a common vacuum level puts them.", "standard_errors": "Rough allowances for tied endings, a field in a slab, charge in r²SCAN's bands or a semimetal's gap on the k-mesh. They aren't statistical, and leave out the method's own error."}, "search": ["the learned potential PET-MAD, with D3's dispersion, relaxed 32 placings, and has a work of separation of 1.72 J/m² for this one", "Si₃Ge ends, before relaxing and in one cell of its face, in Si₃Ge, Si₃Ge at 2.0 Å", "Zn₂V₂O₇ ends, before relaxing and in one cell of its face, in O, O at 1.3 Å, ZnVO at 1.7 Å, O₂ at 2.1 Å", "Si₃Ge's indices are on its ordered cell's axes, and its (112) is the (110) face of its parent diamond structure", "the far face of Si₃Ge, away from the interface, is capped with hydrogen, which the count of atoms includes"], "other_endings": [], "bonding": "shortest distance across 1.69 Å (O–Si, the film's atom first); contacts within 1.17 times their covalent radii and 0.7 Å of both atoms' shortest: O–Si 3.5 per nm² at 1.69–1.70 Å, O–Ge 1.2 per nm² at 1.92 Å, Zn–Si 3.5 per nm² at 2.36–2.51 Å, Zn–Ge 1.2 per nm² at 2.53 Å", "structure": {"cell_A": [[0.0, 7.754, 0.0], [-10.941, 0.0, 0.0], [0.0, 0.0, 56.0]], "symbols": "Si Ge Si Si Si Ge Si Si Si Ge Si Si Si Ge Si Si Si Ge Si Si Si Ge Si Si Si Ge Si Si Si Ge Si Si Si Ge Si Si Si Ge Si Si Si Ge Si Si Si Ge Si Si H H H H Si Ge Si Si Si Ge Si Si Si Ge Si Si Si Ge Si Si Si Ge Si Si Si Ge Si Si Si Ge Si Si Si Ge Si Si Si Ge Si Si Si Ge Si Si Si Ge Si Si Si Ge Si Si H H H H O O Zn V O O O V Zn O O O O Zn V O O O V Zn O O O O Zn V O O O V Zn O O O O Zn V O O O V Zn O O O O Zn V O O O V Zn O O O O Zn V O O O V Zn O O O O Zn V O O O V Zn O O O O Zn V O O O V Zn O O O O Zn V O O O V Zn O O O O Zn V O O O V Zn O O O O Zn V O O O V Zn O O O O Zn V O O O V Zn O O", "substrate_atoms": 104, "positions_from_the_learned_potential_A": [[-4.06, 3.8, 7.98], [-2.75, 5.78, 7.99], [-2.75, 1.87, 8.01], [-4.12, 7.72, 8.01], [-1.36, 1.85, 9.9], [-5.46, 3.82, 9.9], [-5.47, 7.69, 9.92], [-1.37, 5.77, 9.93], [-4.1, 7.66, 11.83], [-2.74, 1.87, 11.85], [-2.73, 5.75, 11.85], [-4.1, 3.84, 11.87], [-1.37, 5.72, 13.76], [-5.47, 7.68, 13.78], [-5.47, 3.8, 13.78], [-1.37, 1.89, 13.8], [-4.1, 3.79, 15.7], [-2.74, 5.75, 15.72], [-2.74, 1.88, 15.72], [-4.1, 7.71, 15.74], [-1.37, 1.86, 17.64], [-5.47, 3.82, 17.66], [-5.47, 7.7, 17.66], [-1.37, 5.78, 17.68], [-4.1, 7.69, 19.58], [-2.74, 1.89, 19.6], [-2.74, 5.77, 19.6], [-4.1, 3.85, 19.62], [-1.37, 5.76, 21.52], [-5.47, 7.72, 21.54], [-5.47, 3.84, 21.54], [-1.37, 1.92, 21.56], [-4.1, 3.83, 23.46], [-2.74, 5.79, 23.48], [-2.74, 1.91, 23.48], [-4.1, 7.75, 23.5], [-1.34, 1.88, 25.34], [-5.45, 3.83, 25.47], [-5.46, 7.74, 25.42], [-1.38, 5.81, 25.45], [-4.07, 7.72, 27.34], [-2.71, 1.92, 27.24], [-2.74, 5.77, 27.37], [-4.11, 3.85, 27.5], [-1.49, 5.79, 29.33], [-5.53, 7.74, 29.25], [-5.42, 3.78, 29.52], [-1.26, 1.86, 29.09], [-4.94, 3.8, 6.77], [-1.85, 5.8, 6.75], [-1.89, 1.84, 6.78], [-4.99, 7.72, 6.79], [-9.53, 3.8, 7.98], [-8.22, 5.78, 7.99], [-8.22, 1.87, 8.01], [-9.59, 7.72, 8.01], [-6.83, 1.85, 9.9], [-10.94, 3.82, 9.9], [-0.0, 7.69, 9.92], [-6.84, 5.77, 9.93], [-9.57, 7.66, 11.83], [-8.21, 1.87, 11.85], [-8.2, 5.75, 11.85], [-9.57, 3.84, 11.87], [-6.84, 5.72, 13.76], [0.0, 7.68, 13.78], [0.0, 3.8, 13.78], [-6.84, 1.89, 13.8], [-9.57, 3.79, 15.7], [-8.21, 5.75, 15.72], [-8.21, 1.88, 15.72], [-9.57, 7.71, 15.74], [-6.84, 1.86, 17.64], [0.0, 3.82, 17.66], [0.0, 7.7, 17.66], [-6.84, 5.78, 17.68], [-9.57, 7.69, 19.58], [-8.21, 1.89, 19.6], [-8.21, 5.77, 19.6], [-9.57, 3.85, 19.62], [-6.84, 5.76, 21.52], [0.0, 7.72, 21.54], [0.0, 3.84, 21.54], [-6.84, 1.92, 21.56], [-9.57, 3.83, 23.46], [-8.21, 5.79, 23.48], [-8.21, 1.91, 23.48], [-9.57, 7.75, 23.5], [-6.85, 1.89, 25.4], [-10.93, 3.85, 25.43], [-10.92, 7.71, 25.46], [-6.8, 5.8, 25.38], [-9.6, 7.68, 27.45], [-8.21, 1.88, 27.36], [-8.2, 5.79, 27.22], [-9.56, 3.88, 27.4], [-6.79, 5.66, 29.06], [-10.87, 7.65, 29.52], [-0.03, 3.9, 29.32], [-6.93, 1.97, 29.35], [-10.41, 3.8, 6.77], [-7.32, 5.8, 6.75], [-7.36, 1.84, 6.78], [-10.46, 7.72, 6.79], [-10.78, 2.62, 49.25], [-9.59, 4.63, 47.83], [-0.03, 6.06, 47.42], [-0.03, 3.04, 47.75], [-1.58, 7.15, 47.82], [-7.05, 5.91, 47.31], [-1.15, 4.48, 47.42], [-7.97, 4.5, 47.16], [-2.94, 4.69, 46.89], [-4.31, 6.07, 46.73], [-9.68, 7.08, 46.33], [-8.14, 4.22, 45.46], [-2.78, 4.87, 44.86], [-4.03, 6.59, 44.78], [-9.91, 7.06, 44.6], [-0.55, 3.09, 44.43], [-0.19, 5.77, 44.46], [-5.29, 4.5, 44.04], [-1.32, 4.53, 43.98], [-7.22, 5.06, 43.92], [-8.67, 6.48, 43.55], [-3.09, 7.17, 43.12], [-1.62, 4.57, 42.32], [-7.06, 5.2, 41.88], [-3.01, 2.8, 41.52], [-8.83, 3.38, 41.45], [-10.43, 7.19, 41.32], [-4.55, 6.01, 41.16], [-9.6, 4.83, 40.99], [-0.25, 0.88, 40.86], [-0.61, 5.33, 40.79], [-2.03, 6.81, 40.43], [-1.99, 3.57, 39.99], [-0.52, 0.97, 39.19], [-0.49, 5.48, 38.75], [-1.91, 6.95, 38.39], [-2.26, 3.66, 38.32], [-9.33, 3.59, 38.19], [-8.92, 6.29, 38.03], [-3.03, 5.1, 37.86], [-10.09, 5.04, 37.73], [-4.98, 5.61, 37.66], [-0.93, 3.21, 37.3], [-0.89, 7.72, 36.86], [-10.36, 5.13, 36.06], [-4.85, 5.67, 35.59], [-0.78, 3.33, 35.33], [-1.19, 0.04, 35.2], [-2.72, 3.95, 34.94], [-2.41, 6.59, 34.84], [-7.45, 5.37, 34.75], [-3.57, 5.34, 34.48], [-9.33, 6.06, 34.71], [-10.79, 7.39, 34.18], [-10.36, 3.78, 33.93], [-3.92, 5.31, 32.75], [-9.52, 5.84, 32.57], [-10.59, 7.63, 32.1], [-10.92, 4.18, 32.41], [-1.84, 0.05, 32.13], [-1.02, 2.67, 32.23], [-1.15, 5.3, 32.5], [-7.95, 5.52, 31.89], [-2.74, 6.08, 31.34], [-10.12, 3.87, 30.77], [-8.03, 5.78, 30.18], [-5.31, 6.5, 49.25], [-4.12, 0.75, 47.83], [-5.5, 2.18, 47.42], [-5.5, 6.92, 47.75], [-7.05, 3.27, 47.82], [-1.58, 2.03, 47.31], [-6.62, 0.61, 47.42], [-2.5, 0.62, 47.16], [-8.41, 0.81, 46.89], [-9.78, 2.19, 46.73], [-4.21, 3.2, 46.33], [-2.67, 0.34, 45.46], [-8.25, 0.99, 44.86], [-9.5, 2.71, 44.78], [-4.44, 3.19, 44.6], [-6.02, 6.97, 44.43], [-5.66, 1.9, 44.46], [-10.76, 0.62, 44.04], [-6.79, 0.66, 43.98], [-1.75, 1.19, 43.92], [-3.2, 2.6, 43.55], [-8.56, 3.29, 43.12], [-7.09, 0.69, 42.32], [-1.59, 1.32, 41.88], [-8.48, 6.67, 41.52], [-3.36, 7.26, 41.45], [-4.96, 3.31, 41.32], [-10.02, 2.13, 41.16], [-4.13, 0.95, 40.99], [-5.72, 4.76, 40.86], [-6.08, 1.46, 40.79], [-7.5, 2.93, 40.43], [-7.46, 7.44, 39.99], [-5.99, 4.85, 39.19], [-5.96, 1.6, 38.75], [-7.38, 3.08, 38.39], [-7.73, 7.53, 38.32], [-3.86, 7.47, 38.19], [-3.45, 2.41, 38.03], [-8.5, 1.23, 37.86], [-4.62, 1.16, 37.73], [-10.45, 1.74, 37.66], [-6.4, 7.09, 37.3], [-6.36, 3.85, 36.86], [-4.89, 1.25, 36.06], [-10.26, 1.78, 35.62], [-6.21, 7.26, 35.34], [-6.64, 3.94, 35.2], [-8.15, 0.06, 34.96], [-7.81, 2.68, 34.82], [-1.93, 1.53, 34.79], [-9.0, 1.47, 34.5], [-3.86, 2.15, 34.67], [-5.32, 3.52, 34.16], [-4.88, 7.73, 33.89], [-9.3, 1.38, 32.75], [-3.8, 2.1, 32.62], [-5.08, 3.66, 32.06], [-5.5, 0.19, 32.36], [-7.41, 3.97, 32.13], [-6.77, 6.71, 32.32], [-6.34, 1.61, 32.28], [-2.33, 1.65, 31.89], [-8.13, 2.13, 31.38], [-4.55, 7.58, 30.87], [-2.54, 1.91, 30.19]], "relaxed_positions_A": [[-4.06, 3.8, 7.98], [-2.75, 5.78, 7.99], [-2.75, 1.87, 8.01], [-4.12, 7.72, 8.01], [-1.36, 1.85, 9.9], [-5.46, 3.82, 9.9], [-5.47, 7.69, 9.92], [-1.37, 5.77, 9.93], [-4.1, 7.66, 11.83], [-2.74, 1.87, 11.85], [-2.73, 5.75, 11.85], [-4.1, 3.84, 11.87], [-1.37, 5.72, 13.76], [-5.47, 7.68, 13.78], [-5.47, 3.8, 13.78], [-1.37, 1.89, 13.8], [-4.1, 3.79, 15.7], [-2.74, 5.75, 15.72], [-2.74, 1.88, 15.72], [-4.1, 7.71, 15.74], [-1.37, 1.86, 17.64], [-5.47, 3.82, 17.66], [-5.47, 7.7, 17.66], [-1.37, 5.78, 17.68], [-4.1, 7.69, 19.58], [-2.74, 1.89, 19.6], [-2.74, 5.77, 19.6], [-4.1, 3.85, 19.62], [-1.37, 5.76, 21.52], [-5.47, 7.72, 21.54], [-5.47, 3.84, 21.54], [-1.37, 1.92, 21.56], [-4.1, 3.83, 23.46], [-2.74, 5.79, 23.48], [-2.74, 1.91, 23.48], [-4.1, 7.75, 23.5], [-1.33, 1.88, 25.34], [-5.45, 3.83, 25.47], [-5.46, 7.74, 25.43], [-1.37, 5.81, 25.44], [-4.06, 7.72, 27.34], [-2.71, 1.93, 27.24], [-2.73, 5.77, 27.36], [-4.12, 3.86, 27.5], [-1.5, 5.8, 29.33], [-5.54, 7.75, 29.24], [-5.43, 3.8, 29.53], [-1.26, 1.89, 29.09], [-4.94, 3.8, 6.77], [-1.85, 5.8, 6.75], [-1.89, 1.84, 6.78], [-4.99, 7.72, 6.79], [-9.53, 3.8, 7.98], [-8.22, 5.78, 7.99], [-8.22, 1.87, 8.01], [-9.59, 7.72, 8.01], [-6.83, 1.85, 9.9], [-10.94, 3.82, 9.9], [-0.0, 7.69, 9.92], [-6.84, 5.77, 9.93], [-9.57, 7.66, 11.83], [-8.21, 1.87, 11.85], [-8.2, 5.75, 11.85], [-9.57, 3.84, 11.87], [-6.84, 5.72, 13.76], [0.0, 7.68, 13.78], [0.0, 3.8, 13.78], [-6.84, 1.89, 13.8], [-9.57, 3.79, 15.7], [-8.21, 5.75, 15.72], [-8.21, 1.88, 15.72], [-9.57, 7.71, 15.74], [-6.84, 1.86, 17.64], [0.0, 3.82, 17.66], [0.0, 7.7, 17.66], [-6.84, 5.78, 17.68], [-9.57, 7.69, 19.58], [-8.21, 1.89, 19.6], [-8.21, 5.77, 19.6], [-9.57, 3.85, 19.62], [-6.84, 5.76, 21.52], [0.0, 7.72, 21.54], [0.0, 3.84, 21.54], [-6.84, 1.92, 21.56], [-9.57, 3.83, 23.46], [-8.21, 5.79, 23.48], [-8.21, 1.91, 23.48], [-9.57, 7.75, 23.5], [-6.85, 1.89, 25.4], [-10.93, 3.86, 25.43], [-10.92, 7.71, 25.47], [-6.8, 5.8, 25.37], [-9.59, 7.69, 27.47], [-8.22, 1.89, 27.35], [-8.2, 5.8, 27.22], [-9.56, 3.88, 27.41], [-6.78, 5.69, 29.07], [-10.89, 7.67, 29.54], [-0.04, 3.92, 29.32], [-6.93, 1.98, 29.34], [-10.41, 3.8, 6.77], [-7.32, 5.8, 6.75], [-7.36, 1.84, 6.78], [-10.46, 7.72, 6.79], [-10.77, 2.64, 49.26], [-9.59, 4.65, 47.84], [-0.02, 6.08, 47.42], [-0.03, 3.06, 47.76], [-1.57, 7.17, 47.83], [-7.04, 5.94, 47.32], [-1.14, 4.51, 47.43], [-7.96, 4.53, 47.16], [-2.93, 4.71, 46.9], [-4.31, 6.1, 46.74], [-9.68, 7.1, 46.34], [-8.14, 4.25, 45.47], [-2.77, 4.89, 44.87], [-4.02, 6.61, 44.79], [-9.91, 7.09, 44.6], [-0.55, 3.11, 44.44], [-0.18, 5.8, 44.47], [-5.28, 4.52, 44.05], [-1.31, 4.56, 43.99], [-7.21, 5.09, 43.93], [-8.66, 6.5, 43.56], [-3.09, 7.19, 43.13], [-1.62, 4.59, 42.33], [-7.05, 5.22, 41.88], [-3.0, 2.82, 41.53], [-8.83, 3.4, 41.46], [-10.42, 7.21, 41.33], [-4.54, 6.03, 41.17], [-9.59, 4.85, 41.0], [-0.25, 0.91, 40.87], [-0.61, 5.36, 40.8], [-2.03, 6.83, 40.44], [-1.99, 3.59, 40.0], [-0.51, 1.0, 39.2], [-0.48, 5.5, 38.76], [-1.9, 6.98, 38.4], [-2.26, 3.68, 38.33], [-9.32, 3.61, 38.2], [-8.91, 6.31, 38.04], [-3.02, 5.13, 37.87], [-10.09, 5.06, 37.74], [-4.98, 5.64, 37.67], [-0.93, 3.23, 37.31], [-0.89, 7.75, 36.87], [-10.36, 5.15, 36.07], [-4.84, 5.7, 35.62], [-0.81, 3.31, 35.29], [-1.18, 0.05, 35.21], [-2.73, 3.96, 34.97], [-2.38, 6.59, 34.86], [-7.46, 5.38, 34.8], [-3.57, 5.35, 34.5], [-9.35, 6.02, 34.65], [-10.78, 7.44, 34.18], [-10.37, 3.8, 33.95], [-3.92, 5.33, 32.79], [-9.51, 5.84, 32.59], [-10.57, 7.66, 32.05], [-10.94, 4.14, 32.4], [-1.91, 0.04, 32.17], [-0.98, 2.61, 32.28], [-1.16, 5.26, 32.48], [-7.96, 5.5, 31.88], [-2.77, 6.1, 31.32], [-10.11, 3.88, 30.78], [-8.03, 5.81, 30.2], [-5.3, 6.52, 49.26], [-4.12, 0.78, 47.84], [-5.49, 2.21, 47.42], [-5.5, 6.94, 47.76], [-7.04, 3.29, 47.83], [-1.57, 2.06, 47.32], [-6.61, 0.63, 47.43], [-2.49, 0.65, 47.16], [-8.4, 0.83, 46.9], [-9.78, 2.22, 46.74], [-4.21, 3.23, 46.34], [-2.67, 0.37, 45.47], [-8.24, 1.02, 44.87], [-9.49, 2.73, 44.79], [-4.44, 3.21, 44.6], [-6.02, 6.99, 44.44], [-5.65, 1.92, 44.47], [-10.75, 0.65, 44.05], [-6.78, 0.68, 43.99], [-1.74, 1.21, 43.93], [-3.19, 2.63, 43.56], [-8.56, 3.31, 43.13], [-7.09, 0.72, 42.33], [-1.58, 1.34, 41.88], [-8.47, 6.7, 41.53], [-3.36, 7.28, 41.46], [-4.95, 3.33, 41.33], [-10.01, 2.16, 41.17], [-4.12, 0.97, 41.0], [-5.72, 4.78, 40.87], [-6.08, 1.48, 40.8], [-7.5, 2.96, 40.44], [-7.46, 7.47, 40.0], [-5.99, 4.87, 39.2], [-5.95, 1.62, 38.76], [-7.37, 3.1, 38.4], [-7.73, 7.56, 38.33], [-3.85, 7.49, 38.2], [-3.44, 2.43, 38.04], [-8.49, 1.25, 37.87], [-4.62, 1.18, 37.74], [-10.45, 1.76, 37.67], [-6.4, 7.11, 37.31], [-6.36, 3.87, 36.87], [-4.88, 1.27, 36.07], [-10.28, 1.8, 35.64], [-6.24, 7.21, 35.29], [-6.65, 3.93, 35.2], [-8.17, 0.06, 34.99], [-7.82, 2.67, 34.85], [-1.95, 1.53, 34.82], [-9.02, 1.46, 34.52], [-3.89, 2.11, 34.62], [-5.32, 3.56, 34.18], [-4.87, 7.76, 33.91], [-9.28, 1.4, 32.78], [-3.78, 2.16, 32.63], [-5.03, 3.69, 32.0], [-5.52, 0.14, 32.37], [-7.44, 3.95, 32.15], [-6.78, 6.64, 32.43], [-6.35, 1.55, 32.29], [-2.34, 1.64, 31.88], [-8.13, 2.14, 31.37], [-4.57, 7.58, 30.89], [-2.55, 1.92, 30.19]], "largest_force_eV_per_A": 0.024}, "notes_on_the_results": {"warnings": ["Alone, the slab of Si₃Ge has states deep in its gap, as a face that isn't fully reconstructed does. Its bare levels, the dipole and the work may therefore be far from a real surface's, and so may the line-up where the crystals hardly bond.", "In r²SCAN's narrower gaps the two crystals' bands overlap, so charge that passes between them may make the offsets too small."]}, "run_times": ["structure search with the learned potential PET-MAD and D3 (236 atoms): 629 s on 16 vCPUs (Intel Xeon).", "r²SCAN+rVV10 potentials and edges of a bulk crystal in our DFT code, 2 runs (4 to 11 atoms): 4 to 6 s each on 16 vCPUs (AMD EPYC).", "HSE06 band edges of a bulk crystal in our DFT code, 2 runs (4 to 11 atoms): 7 to 8 s each on 16 vCPUs (AMD EPYC).", "r²SCAN+rVV10 relaxation of a slab in our DFT code, 3 runs (104 to 236 atoms): 60 to 314 s each on 16 vCPUs (AMD EPYC).", "r²SCAN+rVV10 single point of a slab in our DFT code, 3 runs (104 to 236 atoms): 35 to 389 s each on 16 vCPUs (AMD EPYC, Intel Xeon)."]}